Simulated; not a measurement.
{"material": "Pmn2₁ WTe₂(001) on Pnma Sn₂S₃(001)", "family": "metals on semiconductors and insulators", "design": {"substrate": "Sn2S3", "film": "WTe2", "fit": 1}, "method": "One abrupt interface between two stoichiometric slabs in vacuum, at 0 K, with the film strained to the substrate. Indices are on the axes of each space group's standard setting. Each crystal was relaxed beforehand in r²SCAN+rVV10 in VASP. The learned potential PET-MAD ranked its faces and endings, and with D3 chose the arrangement, and but for magnetic metals and some other magnets set the film's thinning and inner displacements and each slab's far face, which DFT holds as they are. r²SCAN+rVV10 in our DFT code (PAW, 480 eV, dipole correction) relaxed up to 6 Å on each side of the interface, and the same atoms of each slab alone, for up to three pairs of endings. The values are those of the pair with the highest work of separation less the cost of its two cuts, which is the potential's less what the bare slabs gain in DFT. Band edges are those of the unstrained bulk crystals in HSE06, plus any spin–orbit shift from r²SCAN in VASP, lined up by the atoms' potentials in each slab's middle, and followed to the interface along any field there.", "check_against_measurements": {"summary": "The barriers were compared with published measurements on 249 pairs, whatever face was measured and with a pair's two barriers related by its measured gap, and were 0.45 eV off for electrons and 0.53 for holes (root mean square), with the largest misses on wide gaps. Their differences between two substrates under one metal beat predicting none, though for electrons only narrowly without the gaps of over 5 eV, but those between two metals on one substrate didn't: they were 0.44 eV off against 0.38, though 70% of those measured at 0.2 eV or more had the right sign. The works were compared with those of 62 pairs, mostly from liquid drops on ceramics or glass and then raised by 28% (the median by which the solid metals' calculated surface energies exceed their liquids' measured surface tensions), and were 0.76 J/m² too high on average, most of all on nitrides, SiC and diamond, and their differences were worse than predicting none (1.04 against 0.54 J/m²). The dipole is unchecked. Where two metals' barriers were calculated to differ by 0.65 eV or more, the measured difference was typically a third of that, so a ranking of metals is the calculation's, and may not hold in real contacts. The 25 electron barriers that were calculated at 0.6 eV or less, with 1.5 eV or more for holes, were 0.5 eV too low on average. About a fifth of the library was added after this comparison: most of its magnets, ordered alloys and semimetals, every crystal of over 24 atoms, and those with Pr, Nd or a noble gas. Eleven electron barriers with those metals, seven of them Cr's, were then 0.77 eV off, or 0.43 without Cr on BN, which was 2.2 eV too low. Three more were stopped unfinished.", "properties": {"electron barrier": {"bar": "missed, with an error in a change of substrate of 0.63 eV, against a bar of 0.40 and 1.31 for predicting no change", "least_change_taken_as_resolved": "0.65 eV"}, "hole barrier": {"bar": "missed, with an error in a change of substrate of 0.80 eV, against a bar of 0.40 and 1.71 for predicting no change", "least_change_taken_as_resolved": "0.8 eV"}}, "failed": {"a barrier's change between two metals on one substrate": "an error of 0.44 eV, against a bar of 0.40 and 0.38 for predicting no change", "work of separation": "an error in a change of 1.04 J/m², against a bar of 0.45 and 0.54 for predicting no change"}}, "known_limit": "Against measurements of liquid metals on crystals with a gap, this method's works of separation did worse than predicting no change. They are those of ideal, clean faces, and can be many times the measured ones, above all on diamond, SiC and nitrides.", "warnings": ["Nothing tests how far the two crystals would react in time, or whether this interface could be grown. Other faces, endings or oxygen contents can give very different values."], "caution": "Some of these results are doubtful; see the notes after them.", "substrate": {"formula": "Sn2S3", "space_group": "Pnma", "lattice_lengths_A": [8.954, 3.755, 14.103], "face": "(001)", "cells_in_the_ending": 1, "outer_planes_before_relaxing": "S, Sn at 0.6 Å, S at 1.5 Å, Sn at 2.3 Å", "on_the_relaxed_bare_face": "each element's outermost atom lies at a depth of 0.0 Å for S and 0.7 Å for Sn", "hse06_gap_eV": 1.22, "r2scan_rvv10_gap_without_spin_orbit_coupling_eV": 0.81, "spin_orbit_coupling_included": true, "bare_ionisation_energy_eV": 5.61, "bare_electron_affinity_eV": 4.39}, "film": {"formula": "WTe2", "space_group": "Pmn2_1", "lattice_lengths_A": [3.497, 6.279, 14.387], "face": "(001)", "cells_in_the_ending": 1, "outer_planes_before_relaxing": "Te, Te at 0.6 Å, W₂ at 2.1 Å", "on_the_relaxed_bare_face": "each element's outermost atom lies at a depth of 0.0 Å for Te and 2.0 Å for W", "note": "The lattice lengths are the unstrained crystal's, and the bare levels the strained film's.", "bare_work_function_eV": 4.62}, "fit": "6 cells of WTe₂(001) on 4 of Sn₂S₃(001), with [2-10] along [1-10], in 134.5 Å² and 232 atoms; the film is strained by +4.2% and −2.0% in the plane and −0.6% along its normal", "values": {"electron_barrier_eV": 0.42, "hole_barrier_eV": 0.81, "work_of_separation_J_per_m2": 0.23, "shortest_distance_across_A": 3.44, "interface_dipole_eV": -0.18}, "standard_errors": {}, "definitions": {"electron_barrier_eV": "The substrate's conduction edge less the Fermi level.", "hole_barrier_eV": "The Fermi level less the substrate's valence edge.", "work_of_separation_J_per_m2": "The energy to part the interface into two relaxed slabs, with the film still strained.", "shortest_distance_across_A": "The shortest distance between an atom of the substrate and one of the film.", "interface_dipole_eV": "How far joining raises the film's levels against the substrate's, from where a common vacuum level puts them."}, "search": ["the learned potential PET-MAD, with D3's dispersion, relaxed 32 placings, and has a work of separation of 0.27 J/m² for this one", "Sn₂S₃ ends, before relaxing and in one cell of its face, in S, Sn at 0.6 Å, S at 1.5 Å, Sn at 2.3 Å", "WTe₂ ends, before relaxing and in one cell of its face, in Te, Te at 0.6 Å, W₂ at 2.1 Å"], "other_endings": [], "bonding": "shortest distance across 3.44 Å (Te–S, the film's atom first); contacts within 1.17 times their covalent radii and 0.7 Å of both atoms' shortest: none", "structure": {"cell_A": [[3.755, 8.954, 0.0], [-11.266, 8.954, 0.0], [0.0, 0.0, 56.0]], "symbols": "S Sn S Sn S S Sn S Sn S S Sn S Sn S S Sn S Sn S S Sn S Sn S S Sn S Sn S S Sn S Sn S S Sn S Sn S S Sn S Sn S S Sn S Sn S S Sn S Sn S S Sn S Sn S S Sn S Sn S S Sn S Sn S S Sn S Sn S S Sn S Sn S S Sn S Sn S S Sn S Sn S S Sn S Sn S S Sn S Sn S S Sn S Sn S S Sn S Sn S S Sn S Sn S S Sn S Sn S S Sn S Sn S S Sn S Sn S S Sn S Sn S S Sn S Sn S S Sn S Sn S S Sn S Sn S S Sn S Sn S S Sn S Sn S Te Te W W Te Te Te Te W W Te Te Te Te W W Te Te Te Te W W Te Te Te Te W W Te Te Te Te W W Te Te Te Te W W Te Te Te Te W W Te Te Te Te W W Te Te Te Te W W Te Te Te Te W W Te Te Te Te W W Te Te", "substrate_atoms": 160, "positions_from_the_learned_potential_A": [[-8.45, 7.04, 7.44], [-10.33, 8.74, 8.16], [-6.58, 13.17, 8.91], [-4.7, 14.8, 9.65], [-4.7, 10.4, 10.43], [-6.57, 16.4, 10.45], [-6.57, 11.98, 11.18], [-4.69, 13.62, 11.94], [-4.69, 9.12, 12.82], [-6.57, 10.87, 13.44], [-6.57, 15.35, 14.51], [-4.69, 13.6, 15.13], [-4.69, 9.13, 16.0], [-6.57, 16.44, 16.77], [-6.57, 11.98, 17.44], [-4.69, 14.89, 17.55], [-4.69, 10.42, 18.23], [-10.33, 8.78, 19.0], [-6.57, 13.26, 19.87], [-4.69, 11.51, 20.49], [-8.45, 7.04, 21.56], [-10.33, 8.78, 22.18], [-6.57, 13.25, 23.05], [-4.69, 14.9, 23.82], [-4.69, 10.41, 24.5], [-6.57, 16.45, 24.61], [-6.57, 11.97, 25.28], [-4.69, 13.61, 26.05], [-4.69, 9.12, 26.92], [-6.57, 10.87, 27.54], [-6.57, 15.35, 28.61], [-4.69, 13.6, 29.23], [-4.69, 9.12, 30.08], [-6.58, 16.46, 30.87], [-6.58, 11.95, 31.53], [-4.7, 14.87, 31.63], [-4.69, 10.34, 32.31], [-10.32, 8.7, 33.15], [-6.56, 13.3, 33.8], [-4.68, 11.58, 34.47], [-4.7, 7.04, 7.44], [-6.57, 8.74, 8.16], [-2.82, 13.17, 8.91], [-4.7, 5.85, 9.65], [-0.94, 10.4, 10.43], [-6.57, 7.45, 10.45], [-2.82, 11.98, 11.18], [-4.69, 4.66, 11.94], [-0.94, 9.12, 12.82], [-2.82, 10.87, 13.44], [-6.57, 6.39, 14.51], [-4.69, 4.65, 15.13], [-0.94, 9.13, 16.0], [-6.57, 7.49, 16.77], [-2.82, 11.98, 17.44], [-4.69, 5.93, 17.55], [-0.94, 10.42, 18.23], [-6.57, 8.78, 19.0], [-2.82, 13.26, 19.87], [-0.94, 11.51, 20.49], [-4.69, 7.04, 21.56], [-6.57, 8.78, 22.18], [-2.82, 13.25, 23.05], [-4.69, 5.94, 23.82], [-0.94, 10.41, 24.5], [-6.57, 7.5, 24.61], [-2.82, 11.97, 25.28], [-4.69, 4.65, 26.05], [-0.94, 9.12, 26.92], [-2.82, 10.87, 27.54], [-6.57, 6.39, 28.61], [-4.69, 4.65, 29.23], [-0.93, 9.13, 30.1], [-6.57, 7.5, 30.87], [-2.8, 11.93, 31.51], [-4.69, 5.93, 31.64], [-0.93, 10.34, 32.37], [-6.57, 8.72, 33.13], [-2.8, 13.29, 33.77], [-0.95, 11.59, 34.54], [2.81, 7.04, 7.44], [0.94, 8.74, 8.16], [0.93, 4.22, 8.91], [-8.45, 14.8, 9.65], [-8.45, 10.4, 10.43], [0.94, 7.45, 10.45], [0.94, 3.03, 11.18], [-8.45, 13.62, 11.94], [-8.45, 9.12, 12.82], [-10.33, 10.87, 13.44], [0.94, 6.39, 14.51], [-8.45, 13.6, 15.13], [-8.45, 9.13, 16.0], [0.94, 7.49, 16.77], [0.94, 3.02, 17.44], [-8.45, 14.89, 17.55], [-8.45, 10.42, 18.23], [0.94, 8.78, 19.0], [0.94, 4.31, 19.87], [-8.45, 11.51, 20.49], [2.82, 7.04, 21.56], [0.94, 8.78, 22.18], [0.94, 4.3, 23.05], [-8.45, 14.9, 23.82], [-8.45, 10.41, 24.5], [0.94, 7.5, 24.61], [0.94, 3.01, 25.28], [-8.45, 13.61, 26.05], [-8.45, 9.12, 26.92], [-10.33, 10.87, 27.54], [0.94, 6.39, 28.61], [-8.45, 13.6, 29.23], [-8.46, 9.13, 30.1], [0.93, 7.5, 30.88], [0.93, 2.99, 31.59], [-8.45, 14.87, 31.64], [-8.45, 10.34, 32.37], [0.93, 8.7, 33.15], [0.92, 4.29, 33.89], [-8.43, 11.59, 34.54], [-0.94, 7.04, 7.44], [-2.82, 8.74, 8.16], [-2.82, 4.22, 8.91], [-0.94, 5.85, 9.65], [-0.94, 1.44, 10.43], [-2.82, 7.45, 10.45], [-2.82, 3.03, 11.18], [-0.94, 4.66, 11.94], [2.82, 9.12, 12.82], [0.94, 10.87, 13.44], [-2.82, 6.39, 14.51], [-0.94, 4.65, 15.13], [2.82, 9.13, 16.0], [-2.82, 7.49, 16.77], [-2.82, 3.02, 17.44], [-0.94, 5.93, 17.55], [-0.94, 1.46, 18.23], [-2.82, 8.78, 19.0], [-2.82, 4.31, 19.87], [-0.94, 2.56, 20.49], [-0.94, 7.04, 21.56], [-2.82, 8.78, 22.18], [-2.82, 4.3, 23.05], [-0.94, 5.94, 23.82], [-0.94, 1.45, 24.5], [-2.82, 7.5, 24.61], [-2.82, 3.01, 25.28], [-0.94, 4.65, 26.05], [2.82, 9.12, 26.92], [0.94, 10.87, 27.54], [-2.82, 6.39, 28.61], [-0.94, 4.65, 29.23], [2.81, 9.13, 30.12], [-2.8, 7.5, 30.87], [-2.81, 2.98, 31.57], [-0.94, 5.92, 31.64], [-0.93, 1.37, 32.38], [-2.82, 8.72, 33.13], [-2.79, 4.29, 33.87], [-0.94, 2.55, 34.59], [-4.82, 7.5, 48.56], [-4.51, 11.2, 47.96], [-3.55, 8.84, 46.59], [-4.24, 5.95, 46.4], [-5.79, 9.55, 45.05], [-2.96, 7.29, 44.44], [-4.49, 10.81, 41.44], [-4.81, 7.13, 40.83], [-5.85, 9.48, 39.52], [-5.01, 12.45, 39.36], [-3.54, 8.83, 37.98], [-6.38, 11.09, 37.45], [-1.69, 8.99, 48.56], [-1.38, 12.7, 47.96], [-0.42, 10.34, 46.59], [-1.11, 7.44, 46.4], [-2.66, 11.05, 45.05], [0.17, 8.78, 44.44], [-1.38, 12.35, 41.53], [-1.67, 8.65, 40.89], [-2.58, 11.02, 39.52], [-5.79, 4.92, 39.36], [-0.43, 10.28, 37.92], [-3.22, 12.54, 37.37], [-4.2, 14.96, 48.56], [-7.64, 9.71, 47.96], [-6.68, 7.35, 46.59], [-3.62, 13.41, 46.4], [-8.92, 8.06, 45.05], [-6.09, 5.8, 44.44], [-7.65, 9.37, 41.51], [-4.2, 14.63, 40.91], [-8.85, 8.05, 39.49], [-8.32, 10.87, 39.32], [-6.68, 7.3, 37.92], [-9.5, 9.54, 37.31], [0.81, 3.02, 48.56], [1.12, 6.73, 47.96], [-9.18, 13.32, 46.59], [-9.87, 10.43, 46.4], [-0.15, 5.08, 45.05], [-8.6, 11.77, 44.44], [1.13, 6.4, 41.48], [0.81, 2.68, 40.89], [-0.08, 5.07, 39.49], [0.49, 7.91, 39.29], [-9.2, 13.26, 37.89], [-0.73, 6.57, 37.29], [-7.33, 13.47, 48.56], [-7.01, 17.17, 47.96], [-6.05, 14.81, 46.59], [-6.75, 11.92, 46.4], [-8.29, 15.52, 45.05], [-5.47, 13.26, 44.44], [-7.0, 16.78, 41.4], [-7.35, 13.09, 40.81], [-8.36, 15.45, 39.46], [-0.03, 0.49, 39.31], [-6.04, 14.78, 37.98], [2.39, 8.11, 37.35], [1.44, 10.48, 48.56], [-2.01, 5.23, 47.96], [-1.05, 2.88, 46.59], [2.02, 8.94, 46.4], [-3.28, 3.58, 45.05], [-0.46, 1.32, 44.44], [-1.98, 4.85, 41.41], [1.42, 10.1, 40.82], [-3.37, 3.49, 39.51], [-2.5, 6.49, 39.32], [-1.06, 2.86, 38.04], [-3.88, 5.13, 37.43]], "relaxed_positions_A": [[-8.45, 7.04, 7.44], [-10.33, 8.74, 8.16], [-6.58, 13.17, 8.91], [-4.7, 14.8, 9.65], [-4.7, 10.4, 10.43], [-6.57, 16.4, 10.45], [-6.57, 11.98, 11.18], [-4.69, 13.62, 11.94], [-4.69, 9.12, 12.82], [-6.57, 10.87, 13.44], [-6.57, 15.35, 14.51], [-4.69, 13.6, 15.13], [-4.69, 9.13, 16.0], [-6.57, 16.44, 16.77], [-6.57, 11.98, 17.44], [-4.69, 14.89, 17.55], [-4.69, 10.42, 18.23], [-10.33, 8.78, 19.0], [-6.57, 13.26, 19.87], [-4.69, 11.51, 20.49], [-8.45, 7.04, 21.56], [-10.33, 8.78, 22.18], [-6.57, 13.25, 23.05], [-4.69, 14.9, 23.82], [-4.69, 10.41, 24.5], [-6.57, 16.45, 24.61], [-6.57, 11.97, 25.28], [-4.69, 13.61, 26.05], [-4.69, 9.12, 26.92], [-6.57, 10.87, 27.54], [-6.57, 15.35, 28.61], [-4.69, 13.6, 29.23], [-4.69, 9.12, 30.08], [-6.57, 16.44, 30.88], [-6.58, 11.94, 31.53], [-4.69, 14.86, 31.64], [-4.69, 10.35, 32.32], [-10.31, 8.7, 33.12], [-6.57, 13.27, 33.83], [-4.67, 11.56, 34.49], [-4.7, 7.04, 7.44], [-6.57, 8.74, 8.16], [-2.82, 13.17, 8.91], [-4.7, 5.85, 9.65], [-0.94, 10.4, 10.43], [-6.57, 7.45, 10.45], [-2.82, 11.98, 11.18], [-4.69, 4.66, 11.94], [-0.94, 9.12, 12.82], [-2.82, 10.87, 13.44], [-6.57, 6.39, 14.51], [-4.69, 4.65, 15.13], [-0.94, 9.13, 16.0], [-6.57, 7.49, 16.77], [-2.82, 11.98, 17.44], [-4.69, 5.93, 17.55], [-0.94, 10.42, 18.23], [-6.57, 8.78, 19.0], [-2.82, 13.26, 19.87], [-0.94, 11.51, 20.49], [-4.69, 7.04, 21.56], [-6.57, 8.78, 22.18], [-2.82, 13.25, 23.05], [-4.69, 5.94, 23.82], [-0.94, 10.41, 24.5], [-6.57, 7.5, 24.61], [-2.82, 11.97, 25.28], [-4.69, 4.65, 26.05], [-0.94, 9.12, 26.92], [-2.82, 10.87, 27.54], [-6.57, 6.39, 28.61], [-4.69, 4.65, 29.23], [-0.93, 9.13, 30.09], [-6.57, 7.49, 30.87], [-2.79, 11.93, 31.52], [-4.68, 5.92, 31.64], [-0.93, 10.34, 32.37], [-6.56, 8.73, 33.11], [-2.79, 13.27, 33.8], [-0.94, 11.55, 34.56], [2.81, 7.04, 7.44], [0.94, 8.74, 8.16], [0.93, 4.22, 8.91], [-8.45, 14.8, 9.65], [-8.45, 10.4, 10.43], [0.94, 7.45, 10.45], [0.94, 3.03, 11.18], [-8.45, 13.62, 11.94], [-8.45, 9.12, 12.82], [-10.33, 10.87, 13.44], [0.94, 6.39, 14.51], [-8.45, 13.6, 15.13], [-8.45, 9.13, 16.0], [0.94, 7.49, 16.77], [0.94, 3.02, 17.44], [-8.45, 14.89, 17.55], [-8.45, 10.42, 18.23], [0.94, 8.78, 19.0], [0.94, 4.31, 19.87], [-8.45, 11.51, 20.49], [2.82, 7.04, 21.56], [0.94, 8.78, 22.18], [0.94, 4.3, 23.05], [-8.45, 14.9, 23.82], [-8.45, 10.41, 24.5], [0.94, 7.5, 24.61], [0.94, 3.01, 25.28], [-8.45, 13.61, 26.05], [-8.45, 9.12, 26.92], [-10.33, 10.87, 27.54], [0.94, 6.39, 28.61], [-8.45, 13.6, 29.23], [-8.45, 9.13, 30.09], [0.94, 7.49, 30.88], [0.94, 2.99, 31.59], [-8.45, 14.87, 31.65], [-8.45, 10.34, 32.36], [0.93, 8.7, 33.12], [0.92, 4.25, 33.93], [-8.43, 11.55, 34.56], [-0.94, 7.04, 7.44], [-2.82, 8.74, 8.16], [-2.82, 4.22, 8.91], [-0.94, 5.85, 9.65], [-0.94, 1.44, 10.43], [-2.82, 7.45, 10.45], [-2.82, 3.03, 11.18], [-0.94, 4.66, 11.94], [2.82, 9.12, 12.82], [0.94, 10.87, 13.44], [-2.82, 6.39, 14.51], [-0.94, 4.65, 15.13], [2.82, 9.13, 16.0], [-2.82, 7.49, 16.77], [-2.82, 3.02, 17.44], [-0.94, 5.93, 17.55], [-0.94, 1.46, 18.23], [-2.82, 8.78, 19.0], [-2.82, 4.31, 19.87], [-0.94, 2.56, 20.49], [-0.94, 7.04, 21.56], [-2.82, 8.78, 22.18], [-2.82, 4.3, 23.05], [-0.94, 5.94, 23.82], [-0.94, 1.45, 24.5], [-2.82, 7.5, 24.61], [-2.82, 3.01, 25.28], [-0.94, 4.65, 26.05], [2.82, 9.12, 26.92], [0.94, 10.87, 27.54], [-2.82, 6.39, 28.61], [-0.94, 4.65, 29.23], [2.82, 9.12, 30.1], [-2.8, 7.49, 30.87], [-2.81, 2.97, 31.57], [-0.94, 5.91, 31.64], [-0.93, 1.37, 32.37], [-2.82, 8.73, 33.11], [-2.79, 4.25, 33.88], [-0.94, 2.5, 34.59], [-4.87, 7.55, 48.65], [-4.56, 11.26, 48.05], [-3.6, 8.9, 46.68], [-4.29, 6.01, 46.49], [-5.84, 9.61, 45.14], [-3.01, 7.35, 44.53], [-4.54, 10.81, 41.56], [-4.84, 7.14, 40.94], [-5.82, 9.48, 39.59], [-5.13, 12.37, 39.4], [-3.6, 8.75, 38.01], [-6.41, 11.02, 37.45], [-1.74, 9.04, 48.65], [-1.43, 12.75, 48.05], [-0.47, 10.39, 46.68], [-1.16, 7.5, 46.49], [-2.71, 11.1, 45.14], [0.12, 8.84, 44.53], [-1.41, 12.29, 41.55], [-1.71, 8.62, 40.92], [-2.7, 10.96, 39.58], [-5.72, 4.93, 39.42], [-0.47, 10.23, 38.05], [-3.27, 12.56, 37.47], [-4.25, 15.01, 48.65], [-7.69, 9.77, 48.05], [-6.73, 7.41, 46.68], [-3.67, 13.47, 46.49], [-8.97, 8.12, 45.14], [-6.14, 5.85, 44.53], [-7.68, 9.3, 41.53], [-4.23, 14.6, 40.92], [-8.97, 7.97, 39.56], [-8.26, 10.87, 39.39], [-6.72, 7.25, 38.03], [-9.54, 9.53, 37.41], [0.76, 3.07, 48.65], [1.07, 6.78, 48.05], [-9.23, 13.38, 46.68], [-9.93, 10.48, 46.49], [-0.2, 5.13, 45.14], [-8.65, 11.82, 44.53], [1.1, 6.32, 41.52], [0.78, 2.65, 40.91], [-0.2, 5.0, 39.56], [0.53, 7.9, 39.38], [-9.23, 13.21, 38.0], [-0.77, 6.57, 37.41], [-7.38, 13.52, 48.65], [-7.06, 17.23, 48.05], [-6.1, 14.87, 46.68], [-6.8, 11.98, 46.49], [-8.34, 15.58, 45.14], [-5.52, 13.32, 44.53], [-7.05, 16.76, 41.52], [-7.36, 13.1, 40.92], [-8.33, 15.44, 39.54], [-0.12, 0.42, 39.37], [-6.1, 14.69, 38.0], [2.36, 8.06, 37.39], [1.38, 10.54, 48.65], [-2.06, 5.29, 48.05], [-1.1, 2.93, 46.68], [1.97, 8.99, 46.49], [-3.33, 3.64, 45.14], [-0.51, 1.38, 44.53], [-2.03, 4.84, 41.54], [1.42, 10.11, 40.92], [-3.33, 3.5, 39.58], [-2.6, 6.41, 39.39], [-1.1, 2.78, 38.05], [-3.9, 5.08, 37.44]], "largest_force_eV_per_A": 0.073}, "notes_on_the_results": {"warnings": ["WTe₂ has few states at its Fermi level, which its faces, strain or doping can therefore move, and it's calculated without spin–orbit coupling."]}, "run_times": ["structure search with the learned potential PET-MAD and D3 (232 atoms): 484 s on 16 vCPUs (AMD EPYC).", "r²SCAN+rVV10 potentials and edges of a bulk crystal in our DFT code (20 atoms): 20 s on 16 vCPUs (AMD EPYC).", "HSE06 band edges of a bulk crystal in our DFT code (20 atoms): 7 s on 60 vCPUs (AMD EPYC).", "r²SCAN+rVV10 relaxation of a slab in our DFT code, 3 runs (72 to 232 atoms): 233 to 1,887 s each on 16 vCPUs (AMD EPYC, Intel Xeon).", "r²SCAN+rVV10 single point of a slab in our DFT code (232 atoms): 454 s on 60 vCPUs (Intel Xeon).", "r²SCAN+rVV10 single point of a slab in our DFT code, 2 runs (72 to 160 atoms): 64 to 220 s each on 16 vCPUs (AMD EPYC)."]}